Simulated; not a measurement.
{"material": "F-43m AlP(110) on Cmc2₁ Sr₂Nb₂O₇(010)", "family": "junctions of semiconductors and insulators", "design": {"substrate": "Sr2Nb2O7", "film": "AlP", "fit": 1}, "method": "One abrupt interface between two stoichiometric slabs in vacuum, at 0 K, with the film strained to the substrate. Indices are on the axes of each space group's standard setting. Each crystal was relaxed beforehand in r²SCAN+rVV10 in VASP. The learned potential PET-MAD ranked its faces and endings, and with D3 chose the arrangement, and but for magnetic metals and some other magnets set the film's thinning and inner displacements and each slab's far face, which DFT holds as they are. r²SCAN+rVV10 in our DFT code (PAW, 480 eV, dipole correction) relaxed up to 6 Å on each side of the interface, and the same atoms of each slab alone, for up to three pairs of endings. The values are those of the pair with the highest work of separation less the cost of its two cuts, which is the potential's less what the bare slabs gain in DFT. Band edges are those of the unstrained bulk crystals in HSE06, plus any spin–orbit shift from r²SCAN in VASP, lined up by the atoms' potentials in each slab's middle, and followed to the interface along any field there.", "check_against_measurements": {"summary": "The valence offsets were compared with published measurements on 103 pairs, whatever face was measured, and the conduction offsets on 40, many of them derived from measured gaps. They were 0.91 and 0.93 eV off (root mean square). Half of the valence offsets were within 0.38 eV, but 19 missed by over 1 eV, and the worst by 3.9 eV. Sorted afterwards, those with a face that is said to be made neutral by a partly filled plane, or with a warning of a field, did no better than predicting no change, and those with a gap of over 6 eV were about 1.2 eV off. The work and the dipole are unchecked. About a fifth of the library was added after this comparison: most of its magnets, ordered alloys and semimetals, every crystal of over 24 atoms, and those with Pr, Nd or a noble gas.", "properties": {"valence offset": {"bar": "missed, with a mean error in a change of 0.92 eV, against a bar of 0.35 and 1.76 for predicting no change", "least_change_taken_as_resolved": "0.95 eV"}, "conduction offset": {"bar": "missed, with a mean error in a change of 0.70 eV, against a bar of 0.35 and 1.42 for predicting no change", "least_change_taken_as_resolved": "0.95 eV"}}}, "known_limit": "Our DFT code often warns that a k-mesh, which is shifted off Γ, lacks the crystal's symmetry. For 107 bulk crystals with that warning, the HSE06 gaps were within 0.1 eV of VASP's. Its effect on the slabs is untested.", "warnings": ["Nothing tests how far the two crystals would react in time, or whether this interface could be grown. Other faces, endings or oxygen contents can give very different values."], "substrate": {"formula": "Sr2Nb2O7", "space_group": "Cmc2_1", "lattice_lengths_A": [3.961, 26.652, 5.713], "face": "(010)", "cells_in_the_ending": 1, "outer_planes_before_relaxing": "SrO, O at 0.4 Å, Nb at 1.4 Å, O at 1.7 Å", "on_the_relaxed_bare_face": "each element's outermost atom lies at a depth of 0.0 Å for O, 0.7 Å for Sr and 1.3 Å for Nb", "hse06_gap_eV": 4.05, "r2scan_rvv10_gap_without_spin_orbit_coupling_eV": 3.18, "spin_orbit_coupling_included": true, "bare_ionisation_energy_eV": 7.7, "bare_electron_affinity_eV": 3.65}, "film": {"formula": "AlP", "space_group": "F-43m", "lattice_lengths_A": [5.464, 5.464, 5.464], "face": "(110)", "cells_in_the_ending": 1, "outer_planes_before_relaxing": "AlP, AlP at 1.9 Å", "on_the_relaxed_bare_face": "each element's outermost atom lies at a depth of 0.0 Å for P and 0.6 Å for Al", "note": "The lattice lengths are the unstrained crystal's, and the bare levels the strained film's.", "hse06_gap_eV": 2.27, "r2scan_rvv10_gap_without_spin_orbit_coupling_eV": 1.86, "spin_orbit_coupling_included": false, "bare_ionisation_energy_eV": 6.49, "bare_electron_affinity_eV": 4.22}, "fit": "1 cell of AlP(110) on 1 of Sr₂Nb₂O₇(010), with [1-10] along [100], in 22.6 Å² and 64 atoms; the film is strained by +4.6% and +2.5% in the plane and −1.8% along its normal", "values": {"valence_offset_eV": 3.27, "conduction_offset_eV": 1.48, "work_of_separation_J_per_m2": 1.32, "shortest_distance_across_A": 1.88, "interface_dipole_eV": 2.06, "alignment": "staggered (type II), with the lower conduction edge in Sr₂Nb₂O₇ and the higher valence edge in AlP"}, "standard_errors": {}, "definitions": {"valence_offset_eV": "The film's valence edge less the substrate's.", "conduction_offset_eV": "The film's conduction edge less the substrate's.", "work_of_separation_J_per_m2": "The energy to part the interface into two relaxed slabs, with the film still strained.", "shortest_distance_across_A": "The shortest distance between an atom of the substrate and one of the film.", "interface_dipole_eV": "How far joining raises the film's levels against the substrate's, from where a common vacuum level puts them."}, "search": ["the learned potential PET-MAD, with D3's dispersion, relaxed 32 placings, and has a work of separation of 1.34 J/m² for this one", "Sr₂Nb₂O₇ ends, before relaxing and in one cell of its face, in SrO, O at 0.4 Å, Nb at 1.4 Å, O at 1.7 Å", "AlP ends, before relaxing and in one cell of its face, in AlP, AlP at 1.9 Å"], "other_endings": [], "bonding": "shortest distance across 1.88 Å (Al–O, the film's atom first); contacts within 1.17 times their covalent radii and 0.7 Å of both atoms' shortest: Al–O 4.4 per nm² at 1.88 Å, P–Sr 4.4 per nm² at 3.01 Å", "structure": {"cell_A": [[3.961, 0.0, 0.0], [0.0, 5.713, 0.0], [0.0, 0.0, 57.6]], "symbols": "O Sr O Nb O O O Nb Sr O O O O Sr Nb O O O Nb O Sr O O Sr O Nb O O O Nb Sr O O O O Sr Nb O O O Nb O Sr O Al P Al P Al P Al P Al P Al P Al P Al P Al P Al P", "substrate_atoms": 44, "positions_from_the_learned_potential_A": [[0.0, 1.04, 6.97], [1.98, 2.41, 7.66], [0.0, 3.89, 7.34], [0.0, 5.46, 8.24], [1.98, 5.67, 8.62], [0.0, 1.75, 9.65], [0.0, 4.61, 10.19], [0.01, 2.88, 11.1], [1.99, 0.02, 11.25], [1.98, 2.99, 11.34], [0.0, 1.42, 12.44], [0.0, 4.28, 12.86], [1.98, 0.14, 13.95], [1.98, 2.87, 14.03], [0.0, 0.01, 14.21], [0.0, 1.74, 15.12], [0.0, 4.56, 15.63], [1.98, 2.88, 16.68], [0.0, 2.69, 16.98], [0.0, 1.18, 17.99], [1.98, 5.35, 18.15], [3.96, 3.9, 18.39], [1.98, 1.04, 20.23], [0.0, 2.5, 20.48], [1.98, 4.04, 20.64], [1.98, 5.55, 21.65], [0.0, 0.03, 21.95], [1.98, 1.7, 23.0], [1.98, 4.6, 23.51], [1.98, 2.86, 24.42], [3.96, 0.02, 24.6], [0.0, 3.0, 24.67], [1.98, 1.42, 25.77], [1.98, 4.28, 26.19], [0.0, 0.13, 27.31], [0.0, 2.86, 27.31], [1.98, 5.7, 27.53], [1.98, 1.79, 28.39], [1.98, 4.57, 28.98], [0.0, 2.9, 30.03], [2.01, 2.57, 30.25], [2.0, 0.96, 30.97], [0.02, 5.22, 31.36], [1.99, 3.71, 31.88], [0.01, 5.54, 50.05], [2.0, 4.45, 50.63], [2.0, 3.08, 48.7], [0.02, 1.7, 48.63], [0.01, 0.22, 46.71], [1.99, 4.52, 46.74], [1.99, 3.09, 44.84], [0.01, 1.69, 44.84], [0.01, 0.23, 42.94], [1.99, 4.54, 42.94], [1.99, 3.09, 41.05], [0.01, 1.69, 41.05], [0.01, 0.23, 39.15], [1.99, 4.54, 39.15], [1.99, 3.09, 37.23], [0.01, 1.69, 37.29], [0.01, 0.23, 35.39], [1.99, 4.56, 35.33], [1.99, 2.92, 33.56], [0.01, 1.66, 33.56]], "relaxed_positions_A": [[0.0, 1.04, 6.97], [1.98, 2.41, 7.66], [0.0, 3.89, 7.34], [0.0, 5.46, 8.24], [1.98, 5.67, 8.62], [0.0, 1.75, 9.65], [0.0, 4.61, 10.19], [0.01, 2.88, 11.1], [1.99, 0.02, 11.25], [1.98, 2.99, 11.34], [0.0, 1.42, 12.44], [0.0, 4.28, 12.86], [1.98, 0.14, 13.95], [1.98, 2.87, 14.03], [0.0, 0.01, 14.21], [0.0, 1.74, 15.12], [0.0, 4.56, 15.63], [1.98, 2.88, 16.68], [0.0, 2.69, 16.98], [0.0, 1.18, 17.99], [1.98, 5.35, 18.15], [3.96, 3.9, 18.39], [1.98, 1.04, 20.23], [0.0, 2.5, 20.48], [1.98, 4.04, 20.64], [1.98, 5.55, 21.65], [0.0, 0.03, 21.95], [1.98, 1.7, 23.0], [1.98, 4.6, 23.51], [1.98, 2.86, 24.42], [3.96, 0.02, 24.6], [0.0, 3.0, 24.67], [1.98, 1.42, 25.77], [1.98, 4.28, 26.19], [0.0, 0.13, 27.3], [0.0, 2.87, 27.34], [1.98, 5.7, 27.54], [1.98, 1.77, 28.4], [1.98, 4.55, 28.97], [0.0, 2.89, 30.02], [1.99, 2.58, 30.28], [1.99, 0.95, 30.97], [0.01, 5.25, 31.44], [1.98, 3.69, 31.9], [0.01, 5.54, 50.1], [2.0, 4.44, 50.68], [2.0, 3.08, 48.75], [0.02, 1.69, 48.68], [0.01, 0.22, 46.77], [1.99, 4.52, 46.79], [1.99, 3.08, 44.89], [0.01, 1.68, 44.89], [0.01, 0.23, 42.99], [1.99, 4.54, 42.99], [1.99, 3.08, 41.1], [0.01, 1.68, 41.1], [0.01, 0.23, 39.2], [1.99, 4.54, 39.2], [1.99, 3.09, 37.29], [0.01, 1.69, 37.33], [0.01, 0.24, 35.44], [1.99, 4.56, 35.36], [1.99, 2.92, 33.61], [0.0, 1.65, 33.58]], "largest_force_eV_per_A": 0.017}, "run_times": ["structure search with the learned potential PET-MAD and D3 (64 atoms): 140 s on 16 vCPUs (AMD EPYC).", "r²SCAN+rVV10 potentials and edges of a bulk crystal in our DFT code, 2 runs (2 to 22 atoms): 8 to 12 s each on 16 vCPUs (AMD EPYC).", "HSE06 band edges of a bulk crystal in our DFT code (22 atoms): 18 s on 60 vCPUs (AMD EPYC).", "HSE06 band edges of a bulk crystal in our DFT code (2 atoms): 4 s on 16 vCPUs (AMD EPYC).", "r²SCAN+rVV10 relaxation of a slab in our DFT code, 3 runs (20 to 64 atoms): 17 to 161 s each on 16 vCPUs (AMD EPYC, Intel Xeon).", "r²SCAN+rVV10 single point of a slab in our DFT code, 3 runs (20 to 64 atoms): 19 to 75 s each on 16 vCPUs (AMD EPYC, Intel Xeon)."]}